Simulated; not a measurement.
{"material": "F-43m BeS(110) on Pnma LaScO₃(001)", "family": "junctions of semiconductors and insulators", "design": {"substrate": "LaScO3", "film": "BeS", "fit": 1}, "method": "One abrupt interface between two stoichiometric slabs in vacuum, at 0 K, with the film strained to the substrate. Indices are on the axes of each space group's standard setting. Each crystal was relaxed beforehand in r²SCAN+rVV10 in VASP. The learned potential PET-MAD ranked its faces and endings, and with D3 chose the arrangement, and but for magnetic metals and some other magnets set the film's thinning and inner displacements and each slab's far face, which DFT holds as they are. r²SCAN+rVV10 in our DFT code (PAW, 480 eV, dipole correction) relaxed up to 6 Å on each side of the interface, and the same atoms of each slab alone, for up to three pairs of endings. The values are those of the pair with the highest work of separation less the cost of its two cuts, which is the potential's less what the bare slabs gain in DFT. Band edges are those of the unstrained bulk crystals in HSE06, plus any spin–orbit shift from r²SCAN in VASP, lined up by the atoms' potentials in each slab's middle, and followed to the interface along any field there.", "check_against_measurements": {"summary": "The valence offsets were compared with published measurements on 103 pairs, whatever face was measured, and the conduction offsets on 40, many of them derived from measured gaps. They were 0.91 and 0.93 eV off (root mean square). Half of the valence offsets were within 0.38 eV, but 19 missed by over 1 eV, and the worst by 3.9 eV. Sorted afterwards, those with a face that is said to be made neutral by a partly filled plane, or with a warning of a field, did no better than predicting no change, and those with a gap of over 6 eV were about 1.2 eV off. The work and the dipole are unchecked. About a fifth of the library was added after this comparison: most of its magnets, ordered alloys and semimetals, every crystal of over 24 atoms, and those with Pr, Nd or a noble gas.", "properties": {"valence offset": {"bar": "missed, with a mean error in a change of 0.92 eV, against a bar of 0.35 and 1.76 for predicting no change", "least_change_taken_as_resolved": "0.95 eV"}, "conduction offset": {"bar": "missed, with a mean error in a change of 0.70 eV, against a bar of 0.35 and 1.42 for predicting no change", "least_change_taken_as_resolved": "0.95 eV"}}}, "known_limit": "Our DFT code often warns that a k-mesh, which is shifted off Γ, lacks the crystal's symmetry. For 107 bulk crystals with that warning, the HSE06 gaps were within 0.1 eV of VASP's. Its effect on the slabs is untested.", "warnings": ["Nothing tests how far the two crystals would react in time, or whether this interface could be grown. Other faces, endings or oxygen contents can give very different values."], "caution": "Some of these results are doubtful; see the notes after them.", "substrate": {"formula": "LaScO3", "space_group": "Pnma", "lattice_lengths_A": [5.786, 8.083, 5.672], "face": "(001)", "cells_in_the_ending": 1, "outer_planes_before_relaxing": "O, O at 0.5 Å, O at 1.1 Å, La₂Sc₂ at 1.7 Å (the cut goes through a plane of O₂, and leaves it partly filled, with O)", "on_the_relaxed_bare_face": "each element's outermost atom lies at a depth of 0.0 Å for O, 0.9 Å for La and 0.9 Å for Sc", "hse06_gap_eV": 5.84, "r2scan_rvv10_gap_without_spin_orbit_coupling_eV": 4.51, "spin_orbit_coupling_included": true, "bare_ionisation_energy_eV": 7.02, "bare_electron_affinity_eV": 1.18}, "film": {"formula": "BeS", "space_group": "F-43m", "lattice_lengths_A": [4.865, 4.865, 4.865], "face": "(110)", "cells_in_the_ending": 1, "outer_planes_before_relaxing": "BeS, BeS at 1.7 Å", "on_the_relaxed_bare_face": "each element's outermost atom lies at a depth of 0.0 Å for S and 0.5 Å for Be", "note": "The lattice lengths are the unstrained crystal's, and the bare levels the strained film's.", "hse06_gap_eV": 4.08, "r2scan_rvv10_gap_without_spin_orbit_coupling_eV": 3.53, "spin_orbit_coupling_included": false, "bare_ionisation_energy_eV": 7.01, "bare_electron_affinity_eV": 2.93}, "fit": "3 cells of BeS(110) on 1 of LaScO₃(001), with [1-1-2] along [100], in 46.8 Å² and 136 atoms; the film is strained by −2.9% and −4.1% in the plane and +2.0% along its normal", "values": {"valence_offset_eV": 2.42, "conduction_offset_eV": 0.66, "work_of_separation_J_per_m2": 2.15, "shortest_distance_across_A": 1.57, "interface_dipole_eV": 2.41, "alignment": "staggered (type II), with the lower conduction edge in LaScO₃ and the higher valence edge in BeS"}, "standard_errors": {}, "definitions": {"valence_offset_eV": "The film's valence edge less the substrate's.", "conduction_offset_eV": "The film's conduction edge less the substrate's.", "work_of_separation_J_per_m2": "The energy to part the interface into two relaxed slabs, with the film still strained.", "shortest_distance_across_A": "The shortest distance between an atom of the substrate and one of the film.", "interface_dipole_eV": "How far joining raises the film's levels against the substrate's, from where a common vacuum level puts them."}, "search": ["the learned potential PET-MAD, with D3's dispersion, relaxed 48 placings of 2 pairs of endings, and has a work of separation of 2.31 J/m² for this one", "LaScO₃ ends, before relaxing and in one cell of its face, in O, O at 0.5 Å, O at 1.1 Å, La₂Sc₂ at 1.7 Å (the cut goes through a plane of O₂, and leaves it partly filled, with O)", "BeS ends, before relaxing and in one cell of its face, in BeS, BeS at 1.7 Å"], "other_endings": ["in the same DFT with LaScO₃ ending in O₂, O at 0.6 Å, La₂Sc₂ at 1.2 Å, O at 1.7 Å, which ranks 0.68 J/m² behind: valence offset +1.77 eV, conduction offset +0.01 eV, dipole +2.16 eV and work of separation 1.38 J/m², with a bare ionisation energy of 6.62 eV for LaScO₃ and Be–O nearest across (its joined cell's furthest atom, of O, moved 0.80 Å)"], "bonding": "shortest distance across 1.57 Å (Be–O, the film's atom first); contacts within 1.17 times their covalent radii and 0.7 Å of both atoms' shortest: Be–O 6.4 per nm² at 1.57–1.62 Å, S–Sc 4.3 per nm² at 2.57–2.68 Å, S–La 4.3 per nm² at 2.73–3.12 Å", "structure": {"cell_A": [[5.786, 0.0, 0.0], [0.0, 8.083, 0.0], [0.0, 0.0, 51.2]], "symbols": "O O O La Sc Sc La O O O O O O La Sc Sc La O O O O O O La Sc Sc La O O O O O O La Sc Sc La O O O O O O La Sc Sc La O O O O O O La Sc Sc La O O O O O O La Sc Sc La O O O Be S Be S Be S Be S Be S Be S Be S Be S Be S Be S Be S Be S Be S Be S Be S Be S Be S Be S Be S Be S Be S Be S Be S Be S Be S Be S Be S Be S Be S Be S Be S Be S Be S", "substrate_atoms": 70, "positions_from_the_learned_potential_A": [[3.64, 0.08, 6.61], [1.98, 3.94, 6.67], [0.25, 6.12, 7.12], [3.04, 2.16, 7.57], [5.45, 8.0, 7.56], [0.19, 4.12, 7.59], [2.69, 6.16, 7.52], [5.59, 2.03, 7.85], [4.07, 4.42, 8.64], [4.28, 7.49, 9.05], [1.11, 4.31, 9.35], [1.32, 7.73, 9.09], [2.73, 2.02, 9.88], [5.61, 6.05, 10.35], [2.9, 8.07, 10.44], [2.93, 4.05, 10.41], [0.25, 2.03, 10.43], [3.05, 6.04, 11.0], [4.63, 3.62, 11.54], [4.59, 0.5, 11.62], [1.71, 3.61, 12.09], [1.71, 0.43, 12.09], [0.19, 6.06, 12.68], [3.15, 2.02, 13.18], [0.0, 0.0, 13.24], [0.0, 4.04, 13.24], [2.64, 6.06, 13.31], [5.6, 2.02, 13.81], [4.07, 4.47, 14.4], [4.07, 7.66, 14.4], [1.18, 4.47, 14.92], [1.18, 7.66, 14.92], [2.71, 2.02, 15.52], [5.53, 6.06, 16.02], [2.89, 0.0, 16.08], [2.89, 4.04, 16.08], [0.25, 2.02, 16.14], [3.08, 6.06, 16.64], [4.61, 3.61, 17.24], [4.61, 0.43, 17.24], [1.71, 3.61, 17.76], [1.71, 0.43, 17.76], [0.19, 6.06, 18.35], [3.15, 2.02, 18.85], [0.0, 0.0, 18.92], [0.0, 4.04, 18.92], [2.64, 6.06, 18.98], [5.6, 2.02, 19.48], [4.07, 4.47, 20.07], [4.07, 7.66, 20.07], [1.15, 4.42, 20.62], [1.19, 7.61, 20.54], [2.73, 2.04, 21.18], [5.53, 6.05, 21.66], [2.85, 0.02, 21.71], [2.87, 4.04, 21.75], [0.16, 2.06, 21.8], [3.07, 6.07, 22.23], [4.57, 3.6, 22.96], [4.4, 0.42, 23.13], [1.67, 3.66, 23.47], [1.49, 0.59, 23.17], [5.68, 6.06, 24.01], [3.05, 2.0, 24.48], [0.17, 8.08, 24.58], [5.77, 4.05, 24.68], [3.06, 6.07, 24.58], [5.6, 1.97, 25.35], [3.98, 4.28, 25.6], [1.86, 7.69, 25.66], [0.99, 6.7, 44.08], [5.04, 7.49, 44.59], [4.17, 6.9, 42.78], [2.22, 7.54, 42.7], [1.27, 6.9, 40.95], [5.1, 7.54, 40.99], [4.17, 6.9, 39.23], [2.22, 7.55, 39.23], [1.27, 6.9, 37.47], [5.11, 7.55, 37.47], [4.17, 6.9, 35.72], [2.22, 7.55, 35.72], [1.27, 6.9, 33.96], [5.11, 7.55, 33.96], [4.17, 6.9, 32.21], [2.22, 7.55, 32.21], [1.25, 6.87, 30.49], [5.1, 7.56, 30.45], [4.12, 6.9, 28.71], [2.16, 7.51, 28.76], [1.25, 7.04, 26.94], [4.96, 7.5, 26.88], [2.92, 4.0, 44.08], [1.18, 4.8, 44.59], [0.31, 4.2, 42.78], [4.15, 4.85, 42.7], [3.2, 4.2, 40.95], [1.24, 4.85, 40.99], [0.31, 4.21, 39.23], [4.14, 4.85, 39.23], [3.2, 4.21, 37.47], [1.25, 4.85, 37.47], [0.31, 4.21, 35.72], [4.14, 4.85, 35.72], [3.2, 4.21, 33.96], [1.25, 4.85, 33.96], [0.31, 4.21, 32.21], [4.14, 4.85, 32.21], [3.22, 4.21, 30.45], [1.26, 4.84, 30.45], [0.35, 4.22, 28.67], [4.18, 4.87, 28.72], [3.29, 4.1, 27.0], [1.3, 4.87, 26.84], [4.85, 1.31, 44.08], [3.11, 2.1, 44.59], [2.24, 1.51, 42.78], [0.29, 2.16, 42.7], [5.13, 1.51, 40.95], [3.17, 2.15, 40.99], [2.24, 1.51, 39.23], [0.29, 2.16, 39.23], [5.13, 1.51, 37.47], [3.18, 2.16, 37.47], [2.24, 1.51, 35.72], [0.29, 2.16, 35.72], [5.13, 1.51, 33.96], [3.18, 2.16, 33.96], [2.24, 1.51, 32.21], [0.29, 2.16, 32.21], [5.13, 1.52, 30.44], [3.19, 2.17, 30.51], [2.2, 1.46, 28.84], [0.29, 2.16, 28.67], [5.14, 1.56, 26.84], [3.16, 2.09, 27.2]], "relaxed_positions_A": [[3.64, 0.08, 6.61], [1.98, 3.94, 6.67], [0.25, 6.12, 7.12], [3.04, 2.16, 7.57], [5.45, 8.0, 7.56], [0.19, 4.12, 7.59], [2.69, 6.16, 7.52], [5.59, 2.03, 7.85], [4.07, 4.42, 8.64], [4.28, 7.49, 9.05], [1.11, 4.31, 9.35], [1.32, 7.73, 9.09], [2.73, 2.02, 9.88], [5.61, 6.05, 10.35], [2.9, 8.07, 10.44], [2.93, 4.05, 10.41], [0.25, 2.03, 10.43], [3.05, 6.04, 11.0], [4.63, 3.62, 11.54], [4.59, 0.5, 11.62], [1.71, 3.61, 12.09], [1.71, 0.43, 12.09], [0.19, 6.06, 12.68], [3.15, 2.02, 13.18], [0.0, 0.0, 13.24], [0.0, 4.04, 13.24], [2.64, 6.06, 13.31], [5.6, 2.02, 13.81], [4.07, 4.47, 14.4], [4.07, 7.66, 14.4], [1.18, 4.47, 14.92], [1.18, 7.66, 14.92], [2.71, 2.02, 15.52], [5.53, 6.06, 16.02], [2.89, 0.0, 16.08], [2.89, 4.04, 16.08], [0.25, 2.02, 16.14], [3.08, 6.06, 16.64], [4.61, 3.61, 17.24], [4.61, 0.43, 17.24], [1.71, 3.61, 17.76], [1.71, 0.43, 17.76], [0.19, 6.06, 18.35], [3.15, 2.02, 18.85], [0.0, 0.0, 18.92], [0.0, 4.04, 18.92], [2.64, 6.06, 18.98], [5.6, 2.02, 19.48], [4.07, 4.47, 20.07], [4.07, 7.66, 20.07], [1.16, 4.42, 20.62], [1.19, 7.62, 20.54], [2.76, 2.03, 21.19], [5.54, 6.04, 21.69], [2.85, 0.01, 21.72], [2.87, 4.03, 21.76], [0.16, 2.06, 21.81], [3.05, 6.07, 22.23], [4.57, 3.6, 22.97], [4.4, 0.39, 23.15], [1.65, 3.65, 23.46], [1.49, 0.57, 23.18], [5.71, 6.06, 24.03], [3.05, 2.0, 24.49], [0.18, 8.08, 24.6], [5.76, 4.04, 24.7], [3.06, 6.09, 24.59], [5.6, 1.97, 25.35], [3.98, 4.3, 25.61], [1.88, 7.71, 25.67], [0.98, 6.7, 44.12], [5.03, 7.49, 44.63], [4.16, 6.9, 42.82], [2.21, 7.55, 42.74], [1.26, 6.9, 40.99], [5.09, 7.55, 41.03], [4.16, 6.9, 39.27], [2.21, 7.55, 39.27], [1.26, 6.9, 37.51], [5.1, 7.55, 37.51], [4.16, 6.9, 35.76], [2.21, 7.55, 35.76], [1.26, 6.9, 34.0], [5.1, 7.55, 34.0], [4.16, 6.9, 32.25], [2.21, 7.55, 32.25], [1.24, 6.88, 30.52], [5.09, 7.56, 30.49], [4.12, 6.91, 28.75], [2.16, 7.52, 28.79], [1.25, 7.05, 26.96], [4.96, 7.51, 26.9], [2.91, 4.01, 44.12], [1.17, 4.8, 44.63], [0.3, 4.21, 42.82], [4.14, 4.85, 42.74], [3.19, 4.21, 40.99], [1.23, 4.85, 41.03], [0.3, 4.21, 39.27], [4.13, 4.85, 39.27], [3.19, 4.21, 37.51], [1.24, 4.85, 37.51], [0.3, 4.21, 35.76], [4.13, 4.85, 35.76], [3.19, 4.21, 34.0], [1.24, 4.85, 34.0], [0.3, 4.21, 32.25], [4.13, 4.85, 32.25], [3.21, 4.21, 30.49], [1.25, 4.84, 30.48], [0.34, 4.22, 28.7], [4.18, 4.87, 28.75], [3.29, 4.11, 27.01], [1.3, 4.89, 26.87], [4.84, 1.31, 44.12], [3.1, 2.11, 44.63], [2.23, 1.51, 42.82], [0.28, 2.16, 42.74], [5.12, 1.51, 40.99], [3.16, 2.16, 41.03], [2.23, 1.52, 39.27], [0.28, 2.16, 39.27], [5.12, 1.52, 37.51], [3.17, 2.16, 37.51], [2.23, 1.52, 35.76], [0.28, 2.16, 35.76], [5.12, 1.52, 34.0], [3.17, 2.16, 34.0], [2.23, 1.52, 32.25], [0.28, 2.16, 32.25], [5.13, 1.53, 30.47], [3.18, 2.17, 30.54], [2.2, 1.47, 28.87], [0.28, 2.17, 28.7], [5.14, 1.57, 26.86], [3.16, 2.1, 27.22]], "largest_force_eV_per_A": 0.07}, "notes_on_the_results": {"warnings": ["LaScO₃'s bare levels, and so the dipole, are those of its partly filled plane, and may be far from a real surface's. So may the line-up, where the crystals hardly bond.", "Alone, the slab of LaScO₃ has rearranged, moving an atom of O by 1.3 Å, much as in the joined cell. Its bare levels are that slab's, and the work is measured against it."]}, "run_times": ["structure search with the learned potential PET-MAD and D3 (136 atoms): 447 s on 16 vCPUs (AMD EPYC).", "r²SCAN+rVV10 potentials and edges of a bulk crystal in our DFT code, 2 runs (2 to 20 atoms): 4 to 11 s each on 16 vCPUs (AMD EPYC).", "HSE06 band edges of a bulk crystal in our DFT code (20 atoms): 10 s on 60 vCPUs (AMD EPYC).", "HSE06 band edges of a bulk crystal in our DFT code (2 atoms): 6 s on 16 vCPUs (AMD EPYC).", "r²SCAN+rVV10 relaxation of a slab in our DFT code, 5 runs (66 to 136 atoms): 55 to 299 s each on 16 vCPUs (AMD EPYC, Intel Xeon).", "r²SCAN+rVV10 single point of a slab in our DFT code, 5 runs (66 to 136 atoms): 32 to 305 s each on 16 vCPUs (AMD EPYC, Intel Xeon)."]}